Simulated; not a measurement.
{"series": "Defects between the sites in zinc-blende InP, at the charge +1", "what_changes": "the guest", "about": "These values are gathered from the members' own records, and the series may have further members that aren't given here. A pair of members is compared in the methods that have both. The methods disagree on it if two put it in opposite orders, each by more than any stated margin, and it's otherwise too close to tell if one is within that margin. Signs are counted likewise. A percentage is null where the mean size is within the margin. Agreement between methods doesn't show that they're right.", "quantities": [{"quantity": "the relaxation volume with the Fermi level tied to the conduction band's edge, in Å³", "methods_and_checks": ["Plane-wave PAW DFT, from supercells' stresses, with each method on its own lattice. Against measurements, and as a share of their mean size, HSE06 missed the volumes of 12 dopants in Si, Ge, GaAs and diamond by 20% on average, the pressure shifts of 16 levels in Si, Ge, GaAs and InP by 19%, and the traceless dipoles of 6 defects in Si and diamond by 26%, with every clear sign right. Most of those levels' shifts are largely the band's own. No other host was checked, and so no oxide or nitride."], "members": [{"member": "an interstitial H", "HSE06": 28.4, "DD-r²SCAN": 27.9, "r²SCAN": 27.8}, {"member": "an interstitial In", "HSE06": 46.1, "DD-r²SCAN": 45.6, "r²SCAN": 45.9}, {"member": "an interstitial P", "HSE06": 36.8, "DD-r²SCAN": 36.7, "r²SCAN": 36.7}], "agreement": {"margin": 0.7, "all methods": {"on_each_member's_sign": {"agree": 3, "disagree": 0}, "on_each_pair's_order": {"agree": 3, "disagree": 0}}, "DD-r²SCAN against HSE06": {"on_each_member's_sign": {"agree": 3, "disagree": 0}, "on_each_pair's_order": {"agree": 3, "disagree": 0}, "mean_difference": -0.367, "mean_absolute_difference_as_percent_of_the_mean_size": 1.0, "mean_absolute_difference_in_changes_between_members_as_percent_of_their_mean_size": 2.3}, "r²SCAN against HSE06": {"on_each_member's_sign": {"agree": 3, "disagree": 0}, "on_each_pair's_order": {"agree": 3, "disagree": 0}, "mean_difference": -0.3, "mean_absolute_difference_as_percent_of_the_mean_size": 0.8, "mean_absolute_difference_in_changes_between_members_as_percent_of_their_mean_size": 2.8}}}]}